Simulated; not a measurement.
{"formula": "NbBr3F6", "space_group": "P-1", "property": "orbital make-up of the electronic states", "method": {"name": "r²SCAN+rVV10, with Löwdin's projections of the states", "program": "our DFT code", "known_error": "In our tests on 61 crystals, our DFT code and VASP agreed within 0.05 eV on a centre and 1 point on a share nine times in ten, but another choice of orbitals often changes a share by 10 to 60% of itself, and typically moves a centre by 0.1 eV, or by 0.3 for an early metal's d and 0.7 for a metal's p."}, "notes": ["Our DFT code projects the states on free atoms' orbitals, made orthogonal by Löwdin's method, and our own script averages over energy, so counts and shares are approximate.", "A shell's centre is the mean energy of the middle 80% of its filled states, over all its element's atoms, and its marks are the means around their 10% and 90% points. Its count includes its share of the bonds, so a formally empty shell has one too.", "What a shell has below the lowest energy that is counted, as in the 2s bands of N, O and F, is left out, so its count can be short.", "Energies are from the valence-band top, and states are counted down to −12 eV. A shell may have gaps between its marks, so its centre is a mean and needn't be a level. Weight in a distant band can pull a mark far out, and the centre too.", "The shares of the highest filled and the lowest empty state are means over any states that are degenerate with them. Those within 0.3 eV can differ, since a flatter band nearby can outweigh that state.", "The rest of the states lies in shells that aren't named, such as most elements' outer s, or in no orbital, as between the atoms. Most metals' empty p shells aren't projected on, so their neighbours' counts and shares take in part of that weight.", "These states are calculated without spin–orbit coupling, which would split Br 4p."], "caution": "The crystal's structure or ground state is in some doubt; see the notes after the results.", "values": {"filled_shells": {"Nb 4d": {"electrons_per_atom": 2.2, "centre_eV": -5.18, "lower_mark_eV": -6.0, "upper_mark_eV": -4.5}, "Br 4p": {"electrons_per_atom": 4.6, "centre_eV": -2.39, "lower_mark_eV": -5.7, "upper_mark_eV": -0.4}, "F 2p": {"electrons_per_atom": 5.5, "centre_eV": -3.66, "lower_mark_eV": -5.4, "upper_mark_eV": -2.6}}, "shares_within_0.3_eV_of_the_valence_band_top_percent": {"Br 4p": 98, "F 2p": 2}, "shares_within_0.3_eV_of_the_conduction_band_bottom_percent": {"Br 4p": 86, "F 2p": 5, "Nb 4d": 3, "the rest": 7}, "shares_of_the_highest_filled_state_percent": {"Br 4p": 98, "F 2p": 1}, "shares_of_the_lowest_empty_state_percent": {"Br 4p": 85, "Nb 4d": 6, "F 2p": 3, "the rest": 7}}, "structure": {"cell": {"a": 5.392, "b": 7.736, "c": 10.036, "alpha": 82.18, "beta": 82.44, "gamma": 77.52}, "sites": [["Nb", "2i", 0.0616, 0.2295, 0.2003], ["Br", "2i", 0.3216, 0.1988, 0.7728], ["Br", "2i", 0.3478, 0.2288, 0.5391], ["Br", "2i", 0.4066, 0.631, 0.177], ["F", "2i", 0.034, -0.0006, 0.2854], ["F", "2i", 0.1226, 0.4607, 0.1182], ["F", "2i", 0.1444, 0.654, 0.6589], ["F", "2i", 0.2185, 0.7579, 0.8945], ["F", "2i", 0.2833, 0.1292, 0.0542], ["F", "2i", 0.3553, 0.2117, 0.2996]], "relaxed_in": "r²SCAN+rVV10", "starting_structure": "a guess, made by putting other elements into another crystal's structure, and relaxing or resizing it with learned potentials"}, "ground_state": {"method": "r²SCAN+rVV10", "program": "our DFT code", "energy_above_hull_meV_per_atom": 9, "magnetic_order": "none"}, "notes_on_the_results": {"notes": ["The remaining notes are on the crystal's structure and ground state.", "In our tests on crystals of molecules, so narrow a gap in r²SCAN+rVV10 was typically 25 to 40% narrower than HSE06's."]}, "run_times": {"this_property": ["Our DFT code, r²SCAN+rVV10 single point with density of states (20 atoms, 60 k-points, 528-point k-mesh for the density of states): 86 s on 16 vCPUs (Intel Xeon)."]}}